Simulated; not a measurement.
{"material": "I-42d AgAlTe₂(101) on P-4m2 CdZnTe₂(100) [zincblende (110)]", "family": "junctions of semiconductors and insulators", "design": {"substrate": "CdZnTe2", "film": "AgAlTe2", "fit": 1}, "method": "One abrupt interface between two stoichiometric slabs in vacuum, at 0 K, with the film strained to the substrate. Indices are on the axes of each space group's standard setting. Each crystal was relaxed beforehand in r²SCAN+rVV10 in VASP. The learned potential PET-MAD ranked its faces and endings, and with D3 chose the arrangement, and but for magnetic metals and some other magnets set the film's thinning and inner displacements and each slab's far face, which DFT holds as they are. r²SCAN+rVV10 in our DFT code (PAW, 480 eV, dipole correction) relaxed up to 6 Å on each side of the interface, and the same atoms of each slab alone, for up to three pairs of endings. The values are those of the pair with the highest work of separation less the cost of its two cuts, which is the potential's less what the bare slabs gain in DFT. Band edges are those of the unstrained bulk crystals in HSE06, plus any spin–orbit shift from r²SCAN in VASP, lined up by the atoms' potentials in each slab's middle, and followed to the interface along any field there.", "check_against_measurements": {"summary": "The valence offsets were compared with published measurements on 103 pairs, whatever face was measured, and the conduction offsets on 40, many of them derived from measured gaps. They were 0.91 and 0.93 eV off (root mean square). Half of the valence offsets were within 0.38 eV, but 19 missed by over 1 eV, and the worst by 3.9 eV. Sorted afterwards, those with a face that is said to be made neutral by a partly filled plane, or with a warning of a field, did no better than predicting no change, and those with a gap of over 6 eV were about 1.2 eV off. The work and the dipole are unchecked. About a fifth of the library was added after this comparison: most of its magnets, ordered alloys and semimetals, every crystal of over 24 atoms, and those with Pr, Nd or a noble gas.", "properties": {"valence offset": {"bar": "missed, with a mean error in a change of 0.92 eV, against a bar of 0.35 and 1.76 for predicting no change", "least_change_taken_as_resolved": "0.95 eV"}, "conduction offset": {"bar": "missed, with a mean error in a change of 0.70 eV, against a bar of 0.35 and 1.42 for predicting no change", "least_change_taken_as_resolved": "0.95 eV"}}}, "known_limit": "Our DFT code often warns that a k-mesh, which is shifted off Γ, lacks the crystal's symmetry. For 107 bulk crystals with that warning, the HSE06 gaps were within 0.1 eV of VASP's. Its effect on the slabs is untested.", "warnings": ["Under this face, CdZnTe₂'s ordered cell has planes with unlike shares of Cd and Zn, where a random alloy's are alike. So its bare levels and the values belong to this ordering and ending, and needn't be the alloy's.", "CdZnTe₂ is a small ordered cell, which stands for a crystal whose mixed atoms are usually disordered. Its gap and band edges may differ from a random one's by a few tenths of an eV.", "Nothing tests how far the two crystals would react in time, or whether this interface could be grown. Other faces, endings or oxygen contents can give very different values."], "caution": "Some of these results are doubtful; see the notes after them.", "substrate": {"formula": "CdZnTe2", "space_group": "P-4m2", "lattice_lengths_A": [4.431, 4.431, 6.381], "face": "(100)", "cells_in_the_ending": 1, "outer_planes_before_relaxing": "CdTe, ZnTe at 2.2 Å", "on_the_relaxed_bare_face": "each element's outermost atom lies at a depth of 0.0 Å for Te, 0.7 Å for Cd and 2.3 Å for Zn", "hse06_gap_eV": 1.53, "r2scan_rvv10_gap_without_spin_orbit_coupling_eV": 1.36, "spin_orbit_coupling_included": true, "bare_ionisation_energy_eV": 5.32, "bare_electron_affinity_eV": 3.79}, "film": {"formula": "AgAlTe2", "space_group": "I-42d", "lattice_lengths_A": [6.338, 6.338, 12.03], "face": "(101)", "cells_in_the_ending": 1, "outer_planes_before_relaxing": "Ag, Te at 0.7 Å, Ag at 1.4 Å, Te at 2.2 Å", "on_the_relaxed_bare_face": "each element's outermost atom lies at a depth of 0.0 Å for Te, 0.8 Å for Ag and 2.4 Å for Al", "note": "The lattice lengths are the unstrained crystal's, and the bare levels the strained film's.", "hse06_gap_eV": 1.96, "r2scan_rvv10_gap_without_spin_orbit_coupling_eV": 1.71, "spin_orbit_coupling_included": true, "bare_ionisation_energy_eV": 5.41, "bare_electron_affinity_eV": 3.45}, "fit": "2 cells of AgAlTe₂(101) on 3 of CdZnTe₂(100), with [010] along [001], in 84.8 Å² and 124 atoms; the film is strained by +0.7% and −2.2% in the plane and +0.6% along its normal", "values": {"valence_offset_eV": -0.14, "conduction_offset_eV": 0.3, "work_of_separation_J_per_m2": 0.27, "shortest_distance_across_A": 2.7, "interface_dipole_eV": -0.05, "alignment": "between types I and II, as the two valence edges are nearly level"}, "standard_errors": {"valence_offset_eV": 0.11, "conduction_offset_eV": 0.11, "interface_dipole_eV": 0.16, "shortest_distance_across_A": 0.05}, "definitions": {"valence_offset_eV": "The film's valence edge less the substrate's.", "conduction_offset_eV": "The film's conduction edge less the substrate's.", "work_of_separation_J_per_m2": "The energy to part the interface into two relaxed slabs, with the film still strained.", "shortest_distance_across_A": "The shortest distance between an atom of the substrate and one of the film.", "interface_dipole_eV": "How far joining raises the film's levels against the substrate's, from where a common vacuum level puts them.", "standard_errors": "Rough allowances for tied endings, a field in a slab, charge in r²SCAN's bands or a semimetal's gap on the k-mesh. They aren't statistical, and leave out the method's own error."}, "search": ["the learned potential PET-MAD, with D3's dispersion, relaxed 64 placings of 4 pairs of endings, and has a work of separation of 0.27 J/m² for this one", "CdZnTe₂ ends, before relaxing and in one cell of its face, in CdTe, ZnTe at 2.2 Å", "AgAlTe₂ ends, before relaxing and in one cell of its face, in Ag, Te at 0.7 Å, Ag at 1.4 Å, Te at 2.2 Å", "CdZnTe₂'s indices are on its ordered cell's axes, and its (100) is the (110) face of its parent zincblende"], "other_endings": ["in the same DFT with AgAlTe₂ ending in Te, Al at 0.6 Å, Te at 1.3 Å, Al at 2.0 Å, which ranks 0.01 J/m² behind: valence offset +0.08 eV, conduction offset +0.52 eV, dipole +0.28 eV and work of separation 0.26 J/m², with a bare ionisation energy of 5.52 eV for AgAlTe₂ and Al–Cd nearest across (its joined cell's furthest atom, of Cd, moved 0.87 Å)", "in the same DFT with CdZnTe₂ ending in ZnTe, CdTe at 2.2 Å, which ranks 0.06 J/m² behind: valence offset +0.15 eV, conduction offset +0.59 eV, dipole +0.14 eV and work of separation 0.21 J/m², with a bare ionisation energy of 5.42 eV for CdZnTe₂ and Te–Zn nearest across (its joined cell's furthest atom, of Ag, moved 1.06 Å; less sure, for a rearranged bare slab)", "another pair of endings ties with the first, in this ranking or in the potential's alone, so its values could have come first"], "bonding": "shortest distance across 2.70 Å (Ag–Te, the film's atom first); contacts within 1.17 times their covalent radii and 0.7 Å of both atoms' shortest: Ag–Te 3.5 per nm² at 2.70–2.86 Å, Te–Cd 2.4 per nm² at 2.91–2.94 Å", "structure": {"cell_A": [[0.0, 6.381, 0.0], [-13.292, 0.0, 0.0], [0.0, 0.0, 57.6]], "symbols": "Zn Te Cd Te Zn Te Cd Te Zn Te Cd Te Zn Te Cd Te Zn Te Cd Te Zn Te Cd Te Zn Te Cd Te Zn Te Cd Te Zn Te Cd Te Zn Te Cd Te Zn Te Cd Te Zn Te Cd Te Zn Te Cd Te Zn Te Cd Te Zn Te Cd Te Te Al Te Al Te Ag Te Ag Te Al Te Al Te Ag Te Ag Te Al Te Al Te Ag Te Ag Te Al Te Al Te Ag Te Ag Te Al Te Al Te Ag Te Ag Te Al Te Al Te Ag Te Ag Te Al Te Al Te Ag Te Ag Te Al Te Al Te Ag Te Ag", "substrate_atoms": 60, "positions_from_the_learned_potential_A": [[-6.65, 2.78, 7.78], [-8.86, 1.64, 6.99], [-8.86, 0.09, 9.33], [-6.65, 4.72, 9.5], [-6.65, 3.19, 11.66], [-8.86, 1.73, 11.66], [-8.86, 0.0, 13.87], [-6.65, 4.65, 13.87], [-6.65, 3.19, 16.09], [-8.86, 1.73, 16.09], [-8.86, 0.0, 18.31], [-6.65, 4.65, 18.31], [-6.65, 3.19, 20.52], [-8.86, 1.73, 20.52], [-8.85, 0.05, 22.79], [-6.66, 4.65, 22.73], [-6.63, 3.27, 25.0], [-8.85, 1.85, 24.98], [-8.86, 0.26, 27.26], [-6.7, 4.8, 27.15], [-2.22, 2.78, 7.78], [-4.43, 1.64, 6.99], [-4.43, 0.09, 9.33], [-2.22, 4.72, 9.5], [-2.22, 3.19, 11.66], [-4.43, 1.73, 11.66], [-4.43, 0.0, 13.87], [-2.22, 4.65, 13.87], [-2.22, 3.19, 16.09], [-4.43, 1.73, 16.09], [-4.43, 0.0, 18.31], [-2.22, 4.65, 18.31], [-2.22, 3.19, 20.52], [-4.43, 1.73, 20.52], [-4.49, 0.03, 22.76], [-2.24, 4.7, 22.66], [-2.27, 3.0, 24.64], [-4.48, 1.63, 25.07], [-4.29, 6.12, 27.24], [-2.21, 4.26, 26.88], [-11.08, 2.78, 7.78], [-0.0, 1.64, 6.99], [-13.29, 0.09, 9.33], [-11.08, 4.72, 9.5], [-11.08, 3.19, 11.66], [0.0, 1.73, 11.66], [0.0, 0.0, 13.87], [-11.08, 4.65, 13.87], [-11.08, 3.19, 16.09], [0.0, 1.73, 16.09], [0.0, 0.0, 18.31], [-11.08, 4.65, 18.31], [-11.08, 3.19, 20.52], [0.0, 1.73, 20.52], [-13.24, 6.34, 22.69], [-11.04, 4.66, 22.74], [-11.03, 3.32, 25.05], [-13.24, 1.77, 24.86], [-0.18, 6.08, 26.64], [-11.09, 4.89, 27.22], [-3.98, 3.2, 50.61], [-2.08, 4.31, 49.36], [-13.1, 3.16, 49.65], [-4.57, 1.54, 48.72], [-2.47, 0.06, 48.0], [-0.27, 1.7, 47.33], [-5.05, 2.97, 46.56], [-3.01, 4.74, 45.87], [-0.91, 3.12, 45.03], [-12.25, 4.75, 44.44], [-3.58, 0.08, 43.73], [-1.54, 1.55, 43.03], [-12.86, 6.32, 42.44], [-4.11, 4.74, 41.62], [-2.09, 2.98, 40.91], [-0.09, 4.77, 40.2], [-4.67, 6.31, 39.39], [-2.72, 1.56, 38.8], [-0.69, 0.08, 38.08], [-11.94, 1.55, 37.38], [-3.33, 3.13, 36.8], [-1.23, 4.74, 35.97], [-12.5, 2.98, 35.27], [-3.85, 1.58, 34.56], [-1.7, 0.03, 33.8], [-13.03, 1.59, 33.1], [-4.24, 3.45, 32.49], [-2.22, 4.97, 31.7], [-0.2, 3.35, 31.18], [-4.77, 1.27, 31.01], [-2.72, 0.17, 29.65], [-1.77, 2.66, 29.01], [-10.62, 0.01, 50.61], [-8.72, 1.12, 49.36], [-6.46, 6.35, 49.65], [-11.22, 4.73, 48.72], [-9.11, 3.26, 48.0], [-6.92, 4.89, 47.33], [-11.7, 6.16, 46.56], [-9.66, 1.55, 45.87], [-7.55, 6.31, 45.03], [-5.6, 1.56, 44.44], [-10.23, 3.27, 43.73], [-8.19, 4.74, 43.03], [-6.22, 3.13, 42.44], [-10.76, 1.55, 41.62], [-8.74, 6.17, 40.91], [-6.74, 1.58, 40.2], [-11.31, 3.12, 39.39], [-9.36, 4.75, 38.8], [-7.34, 3.27, 38.08], [-5.3, 4.74, 37.38], [-9.97, 6.32, 36.8], [-7.87, 1.55, 35.97], [-5.85, 6.17, 35.27], [-10.5, 4.77, 34.56], [-8.43, 3.05, 33.71], [-6.42, 4.64, 33.24], [-11.11, 6.31, 32.35], [-9.02, 1.37, 31.77], [-7.03, 6.16, 31.24], [-11.11, 4.51, 30.05], [-9.61, 2.13, 29.4], [-7.92, 4.19, 29.56]], "relaxed_positions_A": [[-6.65, 2.78, 7.78], [-8.86, 1.64, 6.99], [-8.86, 0.09, 9.33], [-6.65, 4.72, 9.5], [-6.65, 3.19, 11.66], [-8.86, 1.73, 11.66], [-8.86, 0.0, 13.87], [-6.65, 4.65, 13.87], [-6.65, 3.19, 16.09], [-8.86, 1.73, 16.09], [-8.86, 0.0, 18.31], [-6.65, 4.65, 18.31], [-6.65, 3.19, 20.52], [-8.86, 1.73, 20.52], [-8.85, 0.06, 22.8], [-6.66, 4.66, 22.73], [-6.63, 3.28, 25.0], [-8.85, 1.84, 24.99], [-8.84, 0.24, 27.27], [-6.68, 4.79, 27.17], [-2.22, 2.78, 7.78], [-4.43, 1.64, 6.99], [-4.43, 0.09, 9.33], [-2.22, 4.72, 9.5], [-2.22, 3.19, 11.66], [-4.43, 1.73, 11.66], [-4.43, 0.0, 13.87], [-2.22, 4.65, 13.87], [-2.22, 3.19, 16.09], [-4.43, 1.73, 16.09], [-4.43, 0.0, 18.31], [-2.22, 4.65, 18.31], [-2.22, 3.19, 20.52], [-4.43, 1.73, 20.52], [-4.49, 0.03, 22.76], [-2.24, 4.71, 22.65], [-2.26, 3.01, 24.64], [-4.47, 1.63, 25.07], [-4.27, 6.11, 27.23], [-2.19, 4.25, 26.88], [-11.08, 2.78, 7.78], [-0.0, 1.64, 6.99], [-13.29, 0.09, 9.33], [-11.08, 4.72, 9.5], [-11.08, 3.19, 11.66], [0.0, 1.73, 11.66], [0.0, 0.0, 13.87], [-11.08, 4.65, 13.87], [-11.08, 3.19, 16.09], [0.0, 1.73, 16.09], [0.0, 0.0, 18.31], [-11.08, 4.65, 18.31], [-11.08, 3.19, 20.52], [0.0, 1.73, 20.52], [-13.23, 6.34, 22.7], [-11.03, 4.65, 22.75], [-11.03, 3.34, 25.07], [-13.23, 1.77, 24.85], [-0.2, 6.11, 26.66], [-11.1, 4.91, 27.23], [-3.97, 3.21, 50.62], [-2.07, 4.31, 49.37], [-13.1, 3.16, 49.66], [-4.57, 1.54, 48.73], [-2.46, 0.07, 48.01], [-0.27, 1.7, 47.34], [-5.05, 2.97, 46.57], [-3.01, 4.74, 45.88], [-0.9, 3.12, 45.04], [-12.24, 4.75, 44.45], [-3.58, 0.08, 43.74], [-1.53, 1.55, 43.04], [-12.86, 6.32, 42.45], [-4.11, 4.75, 41.63], [-2.09, 2.98, 40.92], [-0.09, 4.77, 40.21], [-4.66, 6.31, 39.4], [-2.71, 1.56, 38.81], [-0.69, 0.08, 38.09], [-11.94, 1.55, 37.39], [-3.32, 3.13, 36.81], [-1.22, 4.75, 35.98], [-12.49, 2.98, 35.28], [-3.85, 1.58, 34.57], [-1.71, 0.03, 33.8], [-13.03, 1.58, 33.1], [-4.24, 3.44, 32.49], [-2.23, 4.98, 31.69], [-0.2, 3.36, 31.18], [-4.83, 1.3, 31.01], [-2.77, 0.21, 29.67], [-1.69, 2.63, 28.98], [-10.62, 0.02, 50.62], [-8.72, 1.12, 49.37], [-6.45, 6.35, 49.66], [-11.21, 4.73, 48.73], [-9.11, 3.26, 48.01], [-6.91, 4.89, 47.34], [-11.69, 6.16, 46.57], [-9.65, 1.55, 45.88], [-7.55, 6.31, 45.04], [-5.6, 1.56, 44.45], [-10.22, 3.27, 43.74], [-8.18, 4.74, 43.04], [-6.21, 3.13, 42.45], [-10.75, 1.56, 41.63], [-8.73, 6.17, 40.92], [-6.73, 1.58, 40.21], [-11.31, 3.12, 39.4], [-9.36, 4.75, 38.81], [-7.33, 3.27, 38.09], [-5.29, 4.74, 37.39], [-9.97, 6.32, 36.81], [-7.87, 1.56, 35.98], [-5.85, 6.17, 35.28], [-10.49, 4.77, 34.57], [-8.43, 3.05, 33.72], [-6.41, 4.64, 33.25], [-11.1, 6.31, 32.36], [-9.02, 1.38, 31.77], [-7.04, 6.14, 31.23], [-11.1, 4.54, 30.06], [-9.64, 2.12, 29.4], [-7.97, 4.21, 29.55]], "largest_force_eV_per_A": 0.03}, "notes_on_the_results": {"warnings": ["The joined cell has rearranged, moving an atom of Ag in AgAlTe₂ by 1.3 Å, and another search could end elsewhere.", "Alone, the slab of AgAlTe₂ has rearranged, moving an atom of Ag by 1.3 Å. Its bare levels are that slab's, and the work is measured against it."]}, "run_times": ["structure search with the learned potential PET-MAD and D3 (124 atoms): 334 s on 16 vCPUs (AMD EPYC).", "r²SCAN+rVV10 potentials and edges of a bulk crystal in our DFT code, 2 runs (4 to 8 atoms): 5 s each on 16 vCPUs (AMD EPYC).", "HSE06 band edges of a bulk crystal in our DFT code, 2 runs (4 to 8 atoms): 8 to 17 s each on 16 vCPUs (AMD EPYC).", "r²SCAN+rVV10 relaxation of a slab in our DFT code, 7 runs (60 to 124 atoms): 44 to 1,198 s each on 16 vCPUs (AMD EPYC, Intel Xeon).", "r²SCAN+rVV10 single point of a slab in our DFT code, 7 runs (60 to 124 atoms): 41 to 693 s each on 16 vCPUs (AMD EPYC, Intel Xeon)."]}